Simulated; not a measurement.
{"formula": "TaSeBr", "space_group": "C2/m", "property": "orbital make-up of the electronic states", "method": {"name": "r²SCAN+rVV10, with Löwdin's projections of the states", "program": "our DFT code", "known_error": "In our tests on 61 crystals, our DFT code and VASP agreed within 0.05 eV on a centre and 1 point on a share nine times in ten, but another choice of orbitals often changes a share by 10 to 60% of itself, and typically moves a centre by 0.1 eV, or by 0.3 for an early metal's d and 0.7 for a metal's p."}, "notes": ["Our DFT code projects the states on free atoms' orbitals, made orthogonal by Löwdin's method, and our own script averages over energy, so counts and shares are approximate.", "A shell's centre is the mean energy of the middle 80% of its filled states, over all its element's atoms, and its marks are the means around their 10% and 90% points. Its count includes its share of the bonds, so a formally empty shell has one too.", "Energies are from the Fermi level, and states are counted down to −17 eV. A shell may have gaps between its marks, so its centre is a mean and needn't be a level. Weight in a distant band can pull a mark far out, and the centre too.", "Densities of states are of both spins, and are converged to about 5%, except beside narrow peaks and in dips. Those at the Fermi level are averaged over about 0.1 eV, so beside a steep edge they take in its tail.", "The rest of the states lies in shells that aren't named, such as most elements' outer s, or in no orbital, as between the atoms. Most metals' empty p shells aren't projected on, so their neighbours' counts and shares take in part of that weight.", "These states are calculated without spin–orbit coupling, which would split Br 4p, Se 4p and Ta 5d."], "structure": {"cell": {"a": 14.409, "b": 3.397, "c": 6.243, "beta": 112.96}, "sites": [["Ta", "4i", 0.2452, 0, 0.3128], ["Se", "4i", 0.3928, 0, 0.7112], ["Br", "4i", 0.1418, 0, 0.8219]], "relaxed_in": "r²SCAN+rVV10", "starting_structure": "a guess, made by putting other elements into another crystal's structure, and relaxing or resizing it with learned potentials"}, "values": {"filled_shells": {"Ta 5d": {"electrons_per_atom": 3.9, "centre_eV": -2.93, "lower_mark_eV": null, "upper_mark_eV": -0.5}, "Se 4p": {"electrons_per_atom": 4.3, "centre_eV": -3.33, "lower_mark_eV": -5.5, "upper_mark_eV": -1.6}, "Br 4p": {"electrons_per_atom": 5.2, "centre_eV": -4.88, "lower_mark_eV": -6.5, "upper_mark_eV": -2.9}}, "states_at_the_fermi_level_per_eV_per_atom": 0.3, "mean_states_per_eV_per_atom_in_ranges_from_the_fermi_level": {"−1.5 to 0 eV": 0.45, "−0.3 to 0 eV": 0.23, "0 to 0.3 eV": 0.39, "0 to 1.5 eV": 0.18}, "shares_at_the_fermi_level_percent": {"Ta 5d": 76, "Se 4p": 13, "Br 4p": 8, "the rest": 3}, "states_at_the_fermi_level_per_eV_per_atom_of_its_element": {"Ta 5d": 0.68, "Se 4p": 0.12, "Br 4p": 0.075}}, "ground_state": {"method": "r²SCAN+rVV10", "program": "our DFT code", "energy_above_hull_meV_per_atom": 18, "magnetic_order": "none"}, "notes_on_the_results": {"notes": ["Part of Ta 5d lies far down, among the s bands, which pull its lower mark down to −8.2 eV, so that isn't given as a value.", "Within 1.5 eV of the Fermi level the density of states, per eV and atom and averaged over about 0.1 eV, is highest (0.64) at −0.50 eV. It stays above half of that from −1.33 to −0.28 eV. Within 1.5 eV of the Fermi level it is lowest (0.070) at −1.45 eV."]}, "run_times": {"this_property": ["Our DFT code, r²SCAN+rVV10 single point with density of states (6 atoms, 726 k-points, 4,800-point k-mesh for the density of states): 87 s on 16 vCPUs (Intel Xeon)."]}}